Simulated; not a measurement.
{"material": "Cmmm Ta₅B₆(111) on Fm-3m PbS(100)", "family": "metals on semiconductors and insulators", "design": {"substrate": "PbS", "film": "Ta5B6", "fit": 1}, "method": "One abrupt interface between two stoichiometric slabs in vacuum, at 0 K, with the film strained to the substrate. Indices are on the axes of each space group's standard setting. Each crystal was relaxed beforehand in r²SCAN+rVV10 in VASP. The learned potential PET-MAD ranked its faces and endings, and with D3 chose the arrangement, and but for magnetic metals and some other magnets set the film's thinning and inner displacements and each slab's far face, which DFT holds as they are. r²SCAN+rVV10 in our DFT code (PAW, 480 eV, dipole correction) relaxed up to 6 Å on each side of the interface, and the same atoms of each slab alone, for up to three pairs of endings. The values are those of the pair with the highest work of separation less the cost of its two cuts, which is the potential's less what the bare slabs gain in DFT. Band edges are those of the unstrained bulk crystals in HSE06, plus any spin–orbit shift, lined up by the atoms' potentials in each slab's middle, and followed to the interface along any field there. The spin–orbit shifts of PbS are HSE06's own, on that build. They're how far the whole zone's edges move, against the mean potential, when the coupling is turned on.", "check_against_measurements": {"summary": "The barriers were compared with published measurements on 249 pairs, whatever face was measured and with a pair's two barriers related by its measured gap, and were 0.45 eV off for electrons and 0.53 for holes (root mean square), with the largest misses on wide gaps. Their differences between two substrates under one metal beat predicting none, though for electrons only narrowly without the gaps of over 5 eV, but those between two metals on one substrate didn't: they were 0.44 eV off against 0.38, though 70% of those measured at 0.2 eV or more had the right sign. The works were compared with those of 62 pairs, mostly from liquid drops on ceramics or glass and then raised by 28% (the median by which the solid metals' calculated surface energies exceed their liquids' measured surface tensions), and were 0.76 J/m² too high on average, most of all on nitrides, SiC and diamond, and their differences were worse than predicting none (1.04 against 0.54 J/m²). The dipole is unchecked. Where two metals' barriers were calculated to differ by 0.65 eV or more, the measured difference was typically a third of that, so a ranking of metals is the calculation's, and may not hold in real contacts. The 25 electron barriers that were calculated at 0.6 eV or less, with 1.5 eV or more for holes, were 0.5 eV too low on average. About a fifth of the library was added after this comparison: most of its magnets, ordered alloys and semimetals, every crystal of over 24 atoms, and those with Pr, Nd or a noble gas. Eleven electron barriers with those metals, seven of them Cr's, were then 0.77 eV off, or 0.43 without Cr on BN, which was 2.2 eV too low. Three more were stopped unfinished.", "properties": {"electron barrier": {"bar": "missed, with an error in a change of substrate of 0.63 eV, against a bar of 0.40 and 1.31 for predicting no change", "least_change_taken_as_resolved": "0.65 eV"}, "hole barrier": {"bar": "missed, with an error in a change of substrate of 0.80 eV, against a bar of 0.40 and 1.71 for predicting no change", "least_change_taken_as_resolved": "0.8 eV"}}, "failed": {"a barrier's change between two metals on one substrate": "an error of 0.44 eV, against a bar of 0.40 and 0.38 for predicting no change", "work of separation": "an error in a change of 1.04 J/m², against a bar of 0.45 and 0.54 for predicting no change"}}, "known_limit": "Against measurements of liquid metals on crystals with a gap, this method's works of separation did worse than predicting no change. They are those of ideal, clean faces, and can be many times the measured ones, above all on diamond, SiC and nitrides. Our DFT code often warns that a k-mesh, which is shifted off Γ, lacks the crystal's symmetry. For 107 bulk crystals with that warning, the HSE06 gaps were within 0.1 eV of VASP's. Its effect on the slabs is untested.", "warnings": ["Nothing tests how far the two crystals would react in time, or whether this interface could be grown. Other faces, endings or oxygen contents can give very different values."], "caution": "Some of these results are doubtful; see the notes after them.", "substrate": {"formula": "PbS", "space_group": "Fm-3m", "lattice_lengths_A": [5.944, 5.944, 5.944], "face": "(100)", "cells_in_the_ending": 1, "outer_planes_before_relaxing": "PbS, PbS at 3.0 Å", "on_the_relaxed_bare_face": "each element's outermost atom lies at a depth of 0.0 Å for Pb and 0.0 Å for S", "hse06_gap_eV": 0.3, "r2scan_rvv10_gap_without_spin_orbit_coupling_eV": 0.59, "spin_orbit_coupling_included": true, "bare_ionisation_energy_eV": 4.4, "bare_electron_affinity_eV": 4.1}, "film": {"formula": "Ta5B6", "space_group": "Cmmm", "lattice_lengths_A": [3.14, 22.601, 3.281], "face": "(111)", "cells_in_the_ending": 1, "outer_planes_before_relaxing": "Ta₂B, B at 0.3 Å, Ta₂B at 0.8 Å, B at 1.0 Å", "on_the_relaxed_bare_face": "each element's outermost atom lies at a depth of 0.0 Å for B and 0.1 Å for Ta", "note": "The lattice lengths are the unstrained crystal's, and the bare levels the strained film's.", "bare_work_function_eV": 4.48}, "fit": "2 cells of Ta₅B₆(111) on 6 of PbS(100), with [10-1] along [01-3], in 106.0 Å² and 228 atoms; the film is strained by +3.6% and −0.8% in the plane and −0.2% along its normal", "values": {"electron_barrier_eV": null, "hole_barrier_eV": null, "work_of_separation_J_per_m2": 1.73, "shortest_distance_across_A": 1.94, "interface_dipole_eV": null}, "standard_errors": {"electron_barrier_eV": null, "hole_barrier_eV": null, "interface_dipole_eV": null}, "definitions": {"electron_barrier_eV": "The substrate's conduction edge less the Fermi level.", "hole_barrier_eV": "The Fermi level less the substrate's valence edge.", "work_of_separation_J_per_m2": "The energy to part the interface into two relaxed slabs, with the film still strained.", "shortest_distance_across_A": "The shortest distance between an atom of the substrate and one of the film.", "interface_dipole_eV": "How far joining raises the film's levels against the substrate's, from where a common vacuum level puts them.", "standard_errors": "Rough allowances for tied endings, a field in a slab, charge in r²SCAN's bands or a semimetal's gap on the k-mesh. They aren't statistical, and leave out the method's own error."}, "search": ["the learned potential PET-MAD, with D3's dispersion, relaxed 30 placings of 3 pairs of endings, and has a work of separation of 1.95 J/m² for this one", "PbS ends, before relaxing and in one cell of its face, in PbS, PbS at 3.0 Å", "Ta₅B₆ ends, before relaxing and in one cell of its face, in Ta₂B, B at 0.3 Å, Ta₂B at 0.8 Å, B at 1.0 Å"], "other_endings": null, "bonding": "shortest distance across 1.94 Å (B–S, the film's atom first); contacts within 1.17 times their covalent radii and 0.7 Å of both atoms' shortest: B–S 0.9 per nm² at 1.94 Å, B–Pb 3.8 per nm² at 2.47–2.66 Å, Ta–S 8.5 per nm² at 2.47–2.68 Å, Ta–Pb 4.7 per nm² at 3.06–3.27 Å", "structure": {"cell_A": [[4.203, 8.407, 0.0], [-8.407, 8.407, 0.0], [0.0, 0.0, 50.4]], "symbols": "Pb S Pb S Pb S Pb S Pb S Pb S Pb S Pb S Pb S Pb S Pb S Pb S Pb S Pb S Pb S Pb S Pb S Pb S Pb S Pb S Pb S Pb S Pb S Pb S Pb S Pb S Pb S Pb S Pb S Pb S Pb S Pb S Pb S Pb S Pb S Pb S Pb S Pb S Pb S Pb S Pb S Pb S Pb S Pb S Pb S Pb S Pb S Pb S B Ta B B Ta Ta B B Ta Ta B B Ta B B Ta Ta B B Ta Ta B B Ta B B Ta Ta B B Ta Ta B B Ta B B Ta Ta B B Ta Ta B B Ta B B Ta Ta B B Ta Ta B B Ta B B Ta Ta B B Ta Ta B B Ta B B Ta Ta B B Ta Ta B B Ta B B Ta Ta B B Ta Ta B B Ta B B Ta Ta B B Ta Ta B B Ta B B Ta Ta B B Ta Ta B B Ta B B Ta Ta B B Ta Ta B B Ta B B Ta Ta B B Ta Ta B", "substrate_atoms": 96, "positions_from_the_learned_potential_A": [[-2.1, 6.31, 7.28], [-4.2, 4.21, 7.33], [-4.2, 4.2, 10.1], [-2.1, 6.3, 10.06], [-2.1, 6.3, 13.21], [-4.2, 4.2, 13.21], [-4.2, 4.2, 16.19], [-2.1, 6.3, 16.19], [-2.1, 6.3, 19.16], [-4.2, 4.2, 19.16], [-4.2, 4.2, 22.13], [-2.1, 6.3, 22.13], [-2.05, 6.35, 25.08], [-0.01, 12.59, 24.99], [-4.41, 6.17, 28.72], [-1.72, 7.25, 28.65], [-2.1, 10.51, 7.28], [-4.2, 8.41, 7.33], [-4.2, 8.4, 10.1], [-2.1, 10.51, 10.06], [-2.1, 10.51, 13.21], [-4.2, 8.41, 13.21], [-4.2, 8.41, 16.19], [-2.1, 10.51, 16.19], [-2.1, 10.51, 19.16], [-4.2, 8.41, 19.16], [-4.2, 8.41, 22.13], [-2.1, 10.51, 22.13], [-2.07, 10.64, 25.01], [-4.24, 8.37, 25.01], [-3.93, 9.9, 28.18], [-2.34, 12.42, 28.32], [-6.3, 6.31, 7.28], [-4.2, 12.62, 7.33], [-4.2, 12.61, 10.1], [-6.3, 6.3, 10.06], [-6.3, 6.3, 13.21], [-4.2, 12.61, 13.21], [-4.2, 12.61, 16.19], [-6.3, 6.3, 16.19], [-2.1, 14.71, 19.16], [-4.2, 12.61, 19.16], [-4.2, 12.61, 22.13], [-6.3, 6.3, 22.13], [-6.24, 6.41, 24.98], [-4.16, 12.48, 24.87], [-4.39, 14.17, 27.7], [-6.63, 8.04, 28.25], [-6.3, 10.51, 7.28], [-8.4, 8.41, 7.33], [-8.4, 8.4, 10.1], [-6.3, 10.51, 10.06], [-6.3, 10.51, 13.21], [0.0, 0.0, 13.21], [-0.0, 0.0, 16.19], [-6.3, 10.51, 16.19], [-6.3, 10.51, 19.16], [-0.0, 0.0, 19.16], [-0.0, 0.0, 22.13], [-6.3, 10.51, 22.13], [-6.26, 10.55, 24.97], [4.14, 8.36, 24.94], [-0.02, 1.81, 28.11], [-5.99, 11.68, 27.81], [2.11, 6.31, 7.28], [0.01, 4.21, 7.33], [0.0, 4.2, 10.1], [2.11, 6.3, 10.06], [2.1, 6.3, 13.21], [-0.0, 4.2, 13.21], [-0.0, 4.2, 16.19], [2.1, 6.3, 16.19], [2.1, 6.3, 19.16], [-0.0, 4.2, 19.16], [-0.0, 4.2, 22.13], [2.1, 6.3, 22.13], [2.04, 6.41, 24.95], [-0.08, 4.18, 24.99], [0.65, 5.7, 28.51], [2.3, 8.11, 28.74], [-2.1, 2.1, 7.28], [0.01, 8.41, 7.33], [0.0, 8.4, 10.1], [-2.1, 2.1, 10.06], [-2.1, 2.1, 13.21], [-0.0, 8.41, 13.21], [-0.0, 8.41, 16.19], [-2.1, 2.1, 16.19], [2.1, 10.51, 19.16], [-0.0, 8.41, 19.16], [-0.0, 8.41, 22.13], [2.1, 10.51, 22.13], [-2.11, 2.16, 24.97], [0.02, 8.32, 24.98], [-0.62, 9.85, 28.66], [-2.35, 3.73, 29.38], [-1.82, 11.41, 43.12], [-3.6, 9.72, 42.95], [-3.31, 12.17, 42.95], [-0.73, 4.16, 42.45], [-0.21, 6.53, 42.38], [-2.86, 5.27, 42.22], [-2.39, 7.68, 42.37], [-3.7, 13.63, 42.0], [-5.29, 11.81, 41.72], [2.53, 6.37, 41.56], [0.89, 4.55, 41.7], [-2.69, 9.1, 40.94], [-2.41, 11.63, 40.82], [-4.27, 9.91, 40.78], [0.56, 6.02, 40.26], [-1.13, 4.25, 40.16], [-1.65, 7.18, 40.03], [-3.33, 5.42, 39.95], [-4.52, 11.31, 39.58], [-4.1, 13.74, 39.52], [1.67, 4.07, 39.34], [2.09, 6.49, 39.27], [-1.49, 11.02, 38.71], [-3.32, 9.33, 38.64], [-3.06, 11.83, 38.54], [-0.33, 3.72, 38.01], [0.08, 6.15, 37.95], [-2.56, 4.91, 37.78], [-2.13, 7.33, 37.71], [-3.31, 13.21, 37.33], [-4.99, 11.43, 37.26], [2.89, 5.98, 37.08], [1.2, 4.22, 37.01], [-4.49, 4.52, 36.48], [-2.12, 11.22, 36.39], [-3.95, 9.52, 36.3], [0.87, 5.62, 35.77], [-0.82, 3.85, 35.7], [-1.35, 6.8, 35.52], [-3.03, 5.02, 35.45], [-4.2, 10.91, 35.09], [-3.79, 13.34, 35.02], [-6.42, 12.08, 34.83], [2.39, 6.1, 34.76], [-3.28, 6.41, 34.23], [-3.02, 8.91, 34.13], [-2.75, 11.42, 34.06], [-0.02, 3.34, 33.51], [0.4, 5.77, 33.41], [-2.23, 4.51, 33.27], [-1.82, 6.94, 33.19], [-3.01, 12.82, 32.84], [-4.69, 11.05, 32.78], [-5.21, 13.98, 32.59], [1.52, 3.79, 32.52], [0.0, 12.51, 31.93], [-1.8, 10.82, 31.94], [-3.64, 9.11, 31.73], [1.21, 5.27, 31.13], [-0.48, 3.53, 31.19], [-1.07, 6.48, 30.98], [-2.76, 4.66, 31.01], [-3.97, 10.5, 30.68], [-3.4, 12.91, 30.49], [-6.09, 11.68, 30.31], [-5.54, 13.98, 30.36], [-3.93, 7.21, 43.12], [-1.5, 13.92, 42.95], [-5.41, 7.97, 42.95], [1.37, 8.36, 42.45], [-2.31, 2.33, 42.38], [-0.76, 9.47, 42.22], [-0.29, 11.89, 42.37], [-5.81, 9.43, 42.0], [-7.39, 7.6, 41.72], [0.43, 2.16, 41.56], [2.99, 8.75, 41.7], [-4.8, 4.89, 40.94], [-4.51, 7.42, 40.82], [-2.17, 14.11, 40.78], [-1.55, 1.82, 40.26], [0.97, 8.45, 40.16], [0.45, 11.39, 40.03], [-1.23, 9.62, 39.95], [-6.62, 7.11, 39.58], [-6.2, 9.53, 39.52], [3.77, 8.27, 39.34], [-0.01, 2.29, 39.27], [-3.59, 6.82, 38.71], [-1.22, 13.53, 38.64], [-5.16, 7.62, 38.54], [1.77, 7.93, 38.01], [2.18, 10.35, 37.95], [-0.45, 9.11, 37.78], [-0.03, 11.54, 37.71], [-5.41, 9.0, 37.33], [-7.09, 7.23, 37.26], [0.79, 1.78, 37.08], [3.3, 8.42, 37.01], [-2.38, 8.72, 36.48], [-4.22, 7.02, 36.39], [-1.85, 13.72, 36.3], [-1.23, 1.42, 35.77], [1.28, 8.06, 35.7], [0.75, 11.01, 35.53], [-0.94, 9.23, 35.47], [-6.3, 6.7, 35.1], [-5.89, 9.14, 35.02], [-4.32, 16.28, 34.84], [0.29, 1.9, 34.77], [-1.19, 10.61, 34.23], [-0.91, 13.12, 34.13], [-4.85, 7.22, 34.06], [2.08, 7.54, 33.51], [2.49, 9.98, 33.46], [-0.13, 8.69, 33.32], [0.28, 11.14, 33.23], [-5.11, 8.62, 32.85], [-6.81, 6.86, 32.81], [-7.3, 9.79, 32.62], [3.6, 8.0, 32.52], [-2.07, 8.33, 31.92], [-3.93, 6.64, 31.93], [-1.55, 13.32, 31.79], [-0.9, 1.06, 31.32], [1.61, 7.7, 31.16], [1.04, 10.58, 31.12], [-0.57, 8.84, 31.1], [-6.07, 6.32, 30.75], [-5.61, 8.71, 30.55], [-4.01, 15.94, 30.3], [0.61, 1.5, 30.45]], "relaxed_positions_A": [[-2.1, 6.31, 7.28], [-4.2, 4.21, 7.33], [-4.2, 4.2, 10.1], [-2.1, 6.3, 10.06], [-2.1, 6.3, 13.21], [-4.2, 4.2, 13.21], [-4.2, 4.2, 16.19], [-2.1, 6.3, 16.19], [-2.1, 6.3, 19.16], [-4.2, 4.2, 19.16], [-4.2, 4.2, 22.13], [-2.1, 6.3, 22.13], [-2.07, 6.37, 25.06], [-0.01, 12.6, 25.0], [-4.4, 6.07, 28.73], [-1.73, 7.17, 28.56], [-2.1, 10.51, 7.28], [-4.2, 8.41, 7.33], [-4.2, 8.4, 10.1], [-2.1, 10.51, 10.06], [-2.1, 10.51, 13.21], [-4.2, 8.41, 13.21], [-4.2, 8.41, 16.19], [-2.1, 10.51, 16.19], [-2.1, 10.51, 19.16], [-4.2, 8.41, 19.16], [-4.2, 8.41, 22.13], [-2.1, 10.51, 22.13], [-2.06, 10.64, 25.0], [-4.2, 8.35, 25.01], [-3.84, 9.99, 28.23], [-2.3, 12.4, 28.33], [-6.3, 6.31, 7.28], [-4.2, 12.62, 7.33], [-4.2, 12.61, 10.1], [-6.3, 6.3, 10.06], [-6.3, 6.3, 13.21], [-4.2, 12.61, 13.21], [-4.2, 12.61, 16.19], [-6.3, 6.3, 16.19], [-2.1, 14.71, 19.16], [-4.2, 12.61, 19.16], [-4.2, 12.61, 22.13], [-6.3, 6.3, 22.13], [-6.22, 6.4, 24.98], [-4.16, 12.49, 24.87], [-4.32, 14.15, 27.6], [-6.57, 7.99, 28.25], [-6.3, 10.51, 7.28], [-8.4, 8.41, 7.33], [-8.4, 8.4, 10.1], [-6.3, 10.51, 10.06], [-6.3, 10.51, 13.21], [0.0, 0.0, 13.21], [0.0, 0.0, 16.19], [-6.3, 10.51, 16.19], [-6.3, 10.51, 19.16], [0.0, 0.0, 19.16], [0.0, 0.0, 22.13], [-6.3, 10.51, 22.13], [-6.26, 10.56, 24.97], [4.15, 8.37, 24.97], [0.02, 1.75, 28.02], [-5.93, 11.68, 27.82], [2.11, 6.31, 7.28], [0.01, 4.21, 7.33], [0.0, 4.2, 10.1], [2.11, 6.3, 10.06], [2.1, 6.3, 13.21], [0.0, 4.2, 13.21], [0.0, 4.2, 16.19], [2.1, 6.3, 16.19], [2.1, 6.3, 19.16], [0.0, 4.2, 19.16], [0.0, 4.2, 22.13], [2.1, 6.3, 22.13], [2.03, 6.42, 24.94], [-0.04, 4.16, 24.99], [0.65, 5.66, 28.5], [2.32, 8.07, 28.65], [-2.1, 2.1, 7.28], [0.01, 8.41, 7.33], [0.0, 8.4, 10.1], [-2.1, 2.1, 10.06], [-2.1, 2.1, 13.21], [0.0, 8.41, 13.21], [0.0, 8.41, 16.19], [-2.1, 2.1, 16.19], [2.1, 10.51, 19.16], [0.0, 8.41, 19.16], [0.0, 8.41, 22.13], [2.1, 10.51, 22.13], [-2.09, 2.17, 24.97], [0.02, 8.34, 25.0], [-0.34, 9.57, 28.57], [-2.32, 3.7, 29.37], [-1.83, 11.43, 43.12], [-3.61, 9.73, 42.95], [-3.32, 12.19, 42.95], [-0.74, 4.18, 42.45], [-0.22, 6.55, 42.39], [-2.87, 5.28, 42.23], [-2.4, 7.7, 42.38], [-3.71, 13.65, 42.01], [-5.3, 11.83, 41.73], [2.52, 6.39, 41.56], [0.88, 4.57, 41.7], [-2.7, 9.12, 40.95], [-2.42, 11.64, 40.82], [-4.28, 9.93, 40.78], [0.55, 6.04, 40.26], [-1.14, 4.26, 40.17], [-1.66, 7.2, 40.04], [-3.34, 5.43, 39.96], [-4.53, 11.33, 39.58], [-4.11, 13.76, 39.52], [1.66, 4.08, 39.35], [2.08, 6.51, 39.27], [-1.49, 11.04, 38.72], [-3.33, 9.34, 38.64], [-3.06, 11.85, 38.54], [-0.34, 3.74, 38.01], [0.07, 6.17, 37.96], [-2.56, 4.92, 37.78], [-2.14, 7.35, 37.71], [-3.32, 13.22, 37.33], [-5.0, 11.45, 37.26], [2.88, 6.0, 37.09], [1.19, 4.24, 37.02], [-4.49, 4.54, 36.48], [-2.13, 11.24, 36.4], [-3.96, 9.53, 36.31], [0.86, 5.64, 35.78], [-0.83, 3.87, 35.7], [-1.37, 6.8, 35.53], [-3.04, 5.04, 35.45], [-4.21, 10.92, 35.09], [-3.81, 13.34, 35.03], [-6.43, 12.08, 34.84], [2.38, 6.11, 34.77], [-3.29, 6.42, 34.21], [-3.04, 8.91, 34.13], [-2.77, 11.43, 34.05], [-0.04, 3.35, 33.51], [0.39, 5.77, 33.41], [-2.26, 4.5, 33.26], [-1.83, 6.92, 33.18], [-3.03, 12.82, 32.85], [-4.71, 11.06, 32.79], [-5.22, 13.98, 32.59], [1.5, 3.79, 32.53], [-0.03, 12.49, 31.93], [-1.83, 10.82, 31.94], [-3.68, 9.1, 31.73], [1.19, 5.24, 31.12], [-0.5, 3.51, 31.21], [-1.11, 6.48, 30.95], [-2.8, 4.64, 31.0], [-4.0, 10.51, 30.68], [-3.41, 12.92, 30.48], [-6.1, 11.66, 30.32], [-5.55, 13.98, 30.36], [-3.93, 7.22, 43.12], [-1.51, 13.94, 42.95], [-5.42, 7.99, 42.95], [1.37, 8.38, 42.45], [-2.32, 2.35, 42.39], [-0.77, 9.49, 42.23], [-0.3, 11.9, 42.38], [-5.81, 9.45, 42.01], [-7.4, 7.62, 41.73], [0.42, 2.18, 41.56], [2.99, 8.77, 41.7], [-4.8, 4.91, 40.95], [-4.52, 7.44, 40.82], [-2.18, 14.13, 40.78], [-1.55, 1.84, 40.26], [0.97, 8.47, 40.17], [0.44, 11.41, 40.04], [-1.24, 9.64, 39.96], [-6.63, 7.13, 39.58], [-6.21, 9.55, 39.52], [3.76, 8.29, 39.35], [-0.02, 2.31, 39.27], [-3.6, 6.84, 38.72], [-1.23, 13.55, 38.64], [-5.17, 7.64, 38.54], [1.76, 7.95, 38.01], [2.17, 10.37, 37.96], [-0.46, 9.13, 37.78], [-0.04, 11.56, 37.71], [-5.42, 9.02, 37.33], [-7.1, 7.24, 37.26], [0.78, 1.8, 37.09], [3.29, 8.44, 37.02], [-2.39, 8.74, 36.48], [-4.23, 7.04, 36.4], [-1.86, 13.74, 36.31], [-1.24, 1.43, 35.78], [1.27, 8.07, 35.7], [0.74, 11.02, 35.54], [-0.94, 9.23, 35.47], [-6.32, 6.72, 35.1], [-5.9, 9.15, 35.03], [-4.34, 16.28, 34.83], [0.28, 1.9, 34.77], [-1.19, 10.62, 34.23], [-0.93, 13.12, 34.14], [-4.87, 7.23, 34.05], [2.05, 7.55, 33.48], [2.48, 9.97, 33.45], [-0.16, 8.69, 33.31], [0.28, 11.12, 33.24], [-5.13, 8.63, 32.86], [-6.84, 6.86, 32.81], [-7.33, 9.78, 32.61], [3.58, 8.0, 32.49], [-2.1, 8.32, 31.88], [-3.96, 6.63, 31.92], [-1.58, 13.3, 31.78], [-0.91, 1.05, 31.28], [1.58, 7.69, 31.12], [1.01, 10.59, 31.12], [-0.58, 8.85, 31.07], [-6.1, 6.32, 30.77], [-5.65, 8.73, 30.55], [-4.02, 15.9, 30.27], [0.58, 1.51, 30.41]], "largest_force_eV_per_A": 0.026}, "notes_on_the_results": {"warnings": ["Spin–orbit coupling may close or invert PbS's gap, so its edges may be out by a few tenths of an eV.", "The joined cell has rearranged, moving an atom of S in PbS by 2.1 Å, and another search could end elsewhere.", "The comparison with measurements had no search of the whole zone, and took every spin–orbit shift from r²SCAN, so it doesn't test how the edges of PbS are found here."], "why_null": "Values of electron_barrier_eV, hole_barrier_eV, interface_dipole_eV and other_endings that aren't known to be sound are left out."}, "run_times": ["structure search with the learned potential PET-MAD and D3 (228 atoms): 398 s on 16 vCPUs (Intel Xeon).", "r²SCAN+rVV10 potentials and edges of a bulk crystal in our DFT code (2 atoms): 5 s on 16 vCPUs (AMD EPYC).", "HSE06 band edges of a bulk crystal in our DFT code (2 atoms): 8 s on 16 vCPUs (AMD EPYC).", "r²SCAN+rVV10 relaxation of a slab in our DFT code, 7 runs (96 to 228 atoms): 41 to 786 s each on 16 vCPUs (AMD EPYC).", "r²SCAN+rVV10 single point of a slab in our DFT code, 3 runs (228 atoms): 394 to 715 s each on 60 vCPUs (Intel Xeon).", "r²SCAN+rVV10 single point of a slab in our DFT code, 4 runs (96 to 132 atoms): 100 to 190 s each on 16 vCPUs (AMD EPYC, Intel Xeon).", "HSE06 band edges of PbS, at listed points and over the zone, in our DFT code (2 atoms): 9 s on 16 vCPUs (AMD EPYC).", "HSE06 band edges of PbS over the zone, without and with spin–orbit coupling, each started from r²SCAN, in our DFT code (2 atoms): 54 s on 16 vCPUs (Intel Xeon)."]}